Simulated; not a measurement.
{"material": "amorphous C₆₅B₂₇N₈ at 1.739 g/cm³", "nominal_atomic_percent": {"B": 27.0, "C": 65.0, "N": 8.0}, "how_its_cells_were_made": "Learned potentials (NEPs) cooled 6 melts of about 103 atoms (starting temperature 4000 K) at 8.8 K/ps, at the stated density. Of several coolings of each, the amorphous one of lowest energy was annealed by the learned potential PET-MAD. The amorphous ones were 1 from NEP89. VASP, in r²SCAN+rVV10 without spin, then relaxed each glass's atoms at 0 K. Springs hindered gas molecules from forming while it was hot. The density is an input. So fast a quench leaves far more dangling bonds than a real film has, and the composition may really crystallise or unmix.", "no_result": "Its thermal conductivity was to be calculated by the theory of Allen and Feldman, in r²SCAN+rVV10 by our DFT code. Our mean needs 3 amorphous cells with a value, and it had 1.", "notes_on_the_results": {"remarks": ["5 of the 6 melts ended with crystallites or stacked layers, and are left out.", "The cells that count have small voids, as 2% of their volume lies over 2.5 Å from any atom."]}, "run_times": ["r²SCAN+rVV10 relaxation, perturbation theory and Allen–Feldman sums in our DFT code (103 atoms): 430 s on 16 vCPUs (AMD EPYC)."]}